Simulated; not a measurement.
{"formula": "Rb2Hf(PO4)2", "space_group": "P-3", "property": "effective masses", "method": {"name": "r²SCAN without spin–orbit coupling or phonons, as the bare bands' conductivity masses, averaged over each edge's carriers at 300 K", "program": "The DFT code and BoltzTraP2 26.3.1", "known_error": "We have no test on bands as narrow as its holes', whose masses depend strongly on the functional, and whose real carriers often hop as small polarons, while in our tests the electrons' masses of 12 semiconductors were 8% off HSE06's."}, "notes": ["A carrier's mass is the harmonic mean over directions.", "The distance to the next band is the least at one k-point, among the states within 0.1 eV of the edge.", "The remaining notes are on the crystal's structure and ground state.", "The gap in r²SCAN is typically 20 to 30% too narrow, by our tests."], "values": {"electron_mass_mₑ": 0.62, "electron_masses_by_direction_mₑ": {"in the ab plane": 0.58, "along c": 0.7}, "electron_density_of_states_mass_mₑ": 0.6, "effective_density_of_conduction_states_at_300_K_per_cm3": 1.2e+19, "conduction_bottom_at": "Γ", "distance_to_the_next_conduction_band_eV": 0.33, "hole_mass_mₑ": 16, "hole_masses_by_direction_mₑ": {"in the ab plane": 13, "along c": 32}, "hole_density_of_states_mass_mₑ": 20, "effective_density_of_valence_states_at_300_K_per_cm3": 2.2e+21, "valence_top_at": "A", "distance_to_the_next_valence_band_eV": 0.0}, "structure": {"cell": {"a": 5.274, "c": 9.238}, "sites": [["Rb", "2d", "1/3", "2/3", 0.3464], ["Hf", "1a", 0, 0, 0], ["P", "2d", "1/3", "2/3", 0.8128], ["O", "2d", "1/3", "2/3", 0.6491], ["O", "6g", 0.1098, 0.3594, 0.8705]], "relaxed_in": "r²SCAN", "starting_structure": "a guess, made by putting other elements into another crystal's structure, and relaxing or resizing it with learned potentials"}, "ground_state": {"method": "r²SCAN", "program": "dft", "energy_above_hull_meV_per_atom": 0, "magnetic_order": "none"}, "notes_on_the_results": {"notes": ["Two bands meet at the valence top, to within 5 meV."]}, "run_times": {"this_property": ["r²SCAN single point with band energies (13 atoms, 48 k-points, bands at 52 k-points): 18 s on 4 vCPUs (Intel Xeon).", "r²SCAN single point with band energies, 4 runs (13 atoms, 48 k-points): from 7 s (bands at 81 k-points) to 46 s (bands at 320 k-points) on 16 vCPUs (Intel Xeon), summing to 88 s.", "BoltzTraP2, band interpolation and Boltzmann transport (13 atoms, 6 bands, 311 irreducible k-points): 6 s on 4 vCPUs (AMD EPYC).", "Together these used 25 vCPU-minutes."]}}